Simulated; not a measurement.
{"material": "F-43m SiGe(110) on Pm-3m KNiF₃(110)", "family": "junctions of semiconductors and insulators", "design": {"substrate": "KNiF3", "film": "SiGe", "fit": 1}, "method": "One abrupt interface between two stoichiometric slabs in vacuum, at 0 K, with the film strained to the substrate. Indices are on the axes of each space group's standard setting. Each crystal was relaxed beforehand in r²SCAN+rVV10 in VASP. The learned potential PET-MAD ranked its faces and endings, and with D3 chose the arrangement, and but for magnetic metals and some other magnets set the film's thinning and inner displacements and each slab's far face, which DFT holds as they are. r²SCAN+rVV10 in our DFT code (PAW, 480 eV, dipole correction) relaxed up to 6 Å on each side of the interface, and the same atoms of each slab alone, for up to three pairs of endings. The values are those of the pair with the highest work of separation less the cost of its two cuts, which is the potential's less what the bare slabs gain in DFT. Band edges are those of the unstrained bulk crystals in HSE06, plus any spin–orbit shift from r²SCAN in VASP, lined up by the atoms' potentials in each slab's middle, and followed to the interface along any field there.", "check_against_measurements": {"summary": "The valence offsets were compared with published measurements on 103 pairs, whatever face was measured, and the conduction offsets on 40, many of them derived from measured gaps. They were 0.91 and 0.93 eV off (root mean square). Half of the valence offsets were within 0.38 eV, but 19 missed by over 1 eV, and the worst by 3.9 eV. Sorted afterwards, those with a face that is said to be made neutral by a partly filled plane, or with a warning of a field, did no better than predicting no change, and those with a gap of over 6 eV were about 1.2 eV off. The work and the dipole are unchecked. About a fifth of the library was added after this comparison: most of its magnets, ordered alloys and semimetals, every crystal of over 24 atoms, and those with Pr, Nd or a noble gas.", "properties": {"valence offset": {"bar": "missed, with a mean error in a change of 0.92 eV, against a bar of 0.35 and 1.76 for predicting no change", "least_change_taken_as_resolved": "0.95 eV"}, "conduction offset": {"bar": "missed, with a mean error in a change of 0.70 eV, against a bar of 0.35 and 1.42 for predicting no change", "least_change_taken_as_resolved": "0.95 eV"}}}, "known_limit": "Our DFT code often warns that a k-mesh, which is shifted off Γ, lacks the crystal's symmetry. For 107 bulk crystals with that warning, the HSE06 gaps were within 0.1 eV of VASP's. Its effect on the slabs is untested.", "warnings": ["HSE06 can miss a magnet's gap by over 1 eV. It makes those of iron(III)'s and chromium(III)'s oxides too wide, and those of manganese(II)'s compounds too narrow.", "Nothing tests how far the two crystals would react in time, or whether this interface could be grown. Other faces, endings or oxygen contents can give very different values."], "caution": "Some of these results are doubtful; see the notes after them.", "substrate": {"formula": "KNiF3", "space_group": "Pm-3m", "lattice_lengths_A": [3.974, 3.974, 3.974], "face": "(110)", "cells_in_the_ending": 1, "outer_planes_before_relaxing": "F₂, K₂Ni₂F₂ at 1.4 Å, F₄ at 2.8 Å (the cut goes through a plane of F₄, and leaves it partly filled, with F₂)", "on_the_relaxed_bare_face": "each element's outermost atom lies at a depth of 0.0 Å for F, 1.0 Å for K and 1.2 Å for Ni", "space_group_note": "The group is that without the spins. The cell was relaxed in a magnetic order of lower symmetry.", "hse06_gap_eV": 6.24, "r2scan_rvv10_gap_without_spin_orbit_coupling_eV": 3.26, "spin_orbit_coupling_included": false, "bare_ionisation_energy_eV": 8.71, "bare_electron_affinity_eV": 2.47}, "film": {"formula": "SiGe", "space_group": "F-43m", "lattice_lengths_A": [5.53, 5.53, 5.53], "face": "(110)", "cells_in_the_ending": 1, "outer_planes_before_relaxing": "SiGe, SiGe at 2.0 Å", "on_the_relaxed_bare_face": "each element's outermost atom lies at a depth of 0.0 Å for Ge and 0.7 Å for Si", "note": "The lattice lengths are the unstrained crystal's, and the bare levels the strained film's.", "hse06_gap_eV": 1.01, "r2scan_rvv10_gap_without_spin_orbit_coupling_eV": 0.72, "spin_orbit_coupling_included": true, "bare_ionisation_energy_eV": 5.17, "bare_electron_affinity_eV": 4.16}, "fit": "2 cells of SiGe(110) on 1 of KNiF₃(110), with [001] along [1-10], in 44.7 Å² and 122 atoms; the film is strained by +1.6% and +1.6% in the plane and −0.8% along its normal", "values": {"valence_offset_eV": 4.06, "conduction_offset_eV": -1.18, "work_of_separation_J_per_m2": 1.29, "shortest_distance_across_A": 1.73, "interface_dipole_eV": 0.51, "alignment": "straddling (type I), with the lower conduction edge in SiGe and the higher valence edge in SiGe"}, "standard_errors": {}, "definitions": {"valence_offset_eV": "The film's valence edge less the substrate's.", "conduction_offset_eV": "The film's conduction edge less the substrate's.", "work_of_separation_J_per_m2": "The energy to part the interface into two relaxed slabs, with the film still strained.", "shortest_distance_across_A": "The shortest distance between an atom of the substrate and one of the film.", "interface_dipole_eV": "How far joining raises the film's levels against the substrate's, from where a common vacuum level puts them."}, "search": ["the learned potential PET-MAD, with D3's dispersion, relaxed 32 placings, and has a work of separation of 1.00 J/m² for this one", "KNiF₃ ends, before relaxing and in one cell of its face, in F₂, K₂Ni₂F₂ at 1.4 Å, F₄ at 2.8 Å (the cut goes through a plane of F₄, and leaves it partly filled, with F₂)", "SiGe ends, before relaxing and in one cell of its face, in SiGe, SiGe at 2.0 Å", "the far face of SiGe, away from the interface, is capped with hydrogen, which the count of atoms includes", "the potential has no spin, and was given Mg in place of Ni"], "other_endings": [], "bonding": "shortest distance across 1.73 Å (Si–F, the film's atom first); contacts within 1.17 times their covalent radii and 0.7 Å of both atoms' shortest: Si–F 4.5 per nm² at 1.73 Å, Ge–Ni 4.5 per nm² at 2.76 Å", "magnetism": ["bulk KNiF₃ is antiferromagnetic, with 1.7 µB on Ni, which came lowest from 4 collinear starts in VASP's r²SCAN before it was relaxed, by 38 meV for each magnetic atom; longer and non-collinear orders weren't tried, and the real crystal's may differ", "in our DFT code's spheres, which differ from VASP's, its magnetic atoms nearest the interface have 1.5 µB on Ni, against 1.6 µB on Ni at the bare face; inside the slab they have 1.7 µB on Ni", "KNiF₃'s cells are counted as magnetic ones, and its slab's moments needn't cancel", "with spins started as in the bulk, the joined cell has 0.0 µB, and its parts 0.0"], "moments_of_the_structures_atoms_bohr_magnetons": [0.05, -0.05, 0.0, 1.62, 0.0, 0.0, -1.62, -0.0, 0.01, -0.02, -0.01, 0.02, 0.0, 1.67, 0.0, 0.0, -1.67, -0.0, 0.0, 0.0, -0.0, -0.0, -0.0, 1.68, -0.0, 0.0, -1.67, -0.0, 0.0, -0.0, -0.0, 0.0, 0.0, 1.68, -0.0, -0.0, -1.68, 0.0, 0.0, -0.0, -0.0, 0.0, -0.0, 1.68, 0.0, 0.0, -1.68, -0.0, -0.0, 0.0, 0.0, -0.0, 0.0, 1.67, 0.0, -0.0, -1.67, -0.0, -0.01, 0.0, 0.01, -0.0, -0.0, 1.54, 0.01, 0.0, -1.54, -0.01, -0.02, 0.02, 0.0, -0.0, 0.0, 0.0, 0.0, 0.0, 0.0, 0.0, 0.0, 0.0, 0.0, -0.0, 0.0, 0.0, 0.0, 0.0, -0.0, 0.0, 0.01, -0.0, 0.0, 0.0, 0.05, 0.0, -0.0, -0.0, -0.0, 0.0, -0.0, -0.0, -0.0, -0.0, -0.0, -0.0, -0.0, -0.0, -0.0, 0.0, -0.0, -0.0, -0.0, -0.0, 0.0, -0.0, -0.01, 0.0, -0.0, -0.0, -0.05, -0.0, -0.0, 0.0], "structure": {"cell_A": [[5.62, 0.0, 0.0], [0.0, 7.948, 0.0], [0.0, 0.0, 57.6]], "symbols": "F F K Ni F K Ni F F F F F K Ni F K Ni F F F F F K Ni F K Ni F F F F F K Ni F K Ni F F F F F K Ni F K Ni F F F F F K Ni F K Ni F F F F F K Ni F K Ni F F F Ge Si Ge Si Ge Si Ge Si Ge Si Ge Si Ge Si Ge Si Ge Si Ge Si Ge Si Ge Si H H Ge Si Ge Si Ge Si Ge Si Ge Si Ge Si Ge Si Ge Si Ge Si Ge Si Ge Si Ge Si H H", "substrate_atoms": 70, "positions_from_the_learned_potential_A": [[4.23, 3.98, 7.12], [4.23, 0.0, 7.12], [2.95, 1.99, 8.11], [5.57, 3.98, 8.41], [0.22, 5.96, 8.31], [2.95, 5.96, 8.12], [5.57, 0.0, 8.41], [0.22, 1.99, 8.31], [1.54, 0.0, 9.58], [4.31, 0.0, 9.85], [1.54, 3.97, 9.57], [4.32, 3.97, 9.85], [0.03, 5.96, 11.16], [2.82, 0.0, 11.11], [2.8, 1.99, 11.12], [0.03, 1.98, 11.15], [2.82, 3.97, 11.11], [2.8, 5.96, 11.12], [4.22, 3.97, 12.52], [1.4, 3.97, 12.52], [4.22, 0.0, 12.52], [1.4, 0.0, 12.52], [2.81, 1.99, 13.93], [0.0, 3.97, 13.93], [0.0, 5.96, 13.93], [2.81, 5.96, 13.93], [0.0, 0.0, 13.93], [0.0, 1.99, 13.93], [1.4, 0.0, 15.33], [4.22, 0.0, 15.33], [1.4, 3.97, 15.33], [4.22, 3.97, 15.33], [0.0, 5.96, 16.74], [2.81, 0.0, 16.74], [2.81, 1.99, 16.74], [0.0, 1.99, 16.74], [2.81, 3.97, 16.74], [2.81, 5.96, 16.74], [4.22, 3.97, 18.14], [1.4, 3.97, 18.14], [4.22, 0.0, 18.14], [1.4, 0.0, 18.14], [2.81, 1.99, 19.55], [0.0, 3.97, 19.55], [0.0, 5.96, 19.55], [2.81, 5.96, 19.55], [0.0, 0.0, 19.55], [0.0, 1.99, 19.55], [1.38, 7.95, 21.0], [4.22, 7.95, 20.97], [1.38, 3.97, 21.0], [4.22, 3.97, 20.97], [0.01, 5.96, 22.28], [2.82, 7.95, 22.34], [2.8, 1.99, 22.38], [0.0, 1.99, 22.28], [2.82, 3.97, 22.34], [2.8, 5.96, 22.38], [4.2, 3.98, 23.78], [1.49, 3.97, 23.86], [4.2, 0.01, 23.78], [1.49, 7.94, 23.86], [2.86, 1.95, 25.11], [0.01, 4.0, 25.1], [5.6, 5.98, 24.96], [2.86, 5.92, 25.11], [0.01, 0.02, 25.1], [5.6, 2.0, 24.96], [4.29, 7.53, 26.63], [4.29, 3.56, 26.63], [3.56, 7.25, 49.21], [2.22, 1.29, 49.22], [0.78, 5.26, 47.32], [5.02, 7.25, 47.32], [3.59, 7.24, 45.38], [2.2, 5.26, 45.38], [0.78, 5.25, 43.44], [5.01, 7.24, 43.44], [3.59, 7.24, 41.5], [2.2, 5.25, 41.5], [0.78, 5.25, 39.56], [5.01, 7.24, 39.56], [3.59, 7.24, 37.62], [2.2, 5.25, 37.62], [0.78, 5.25, 35.68], [5.01, 7.24, 35.68], [3.59, 7.24, 33.74], [2.2, 5.25, 33.74], [0.79, 5.26, 31.79], [5.01, 7.25, 31.8], [3.56, 7.24, 29.89], [2.18, 5.26, 29.82], [0.93, 5.26, 27.78], [5.19, 7.29, 28.14], [4.42, 7.25, 50.48], [1.38, 1.29, 50.46], [3.56, 3.28, 49.21], [2.22, 5.26, 49.22], [0.78, 1.29, 47.32], [5.02, 3.27, 47.32], [3.59, 3.27, 45.38], [2.2, 1.28, 45.38], [0.78, 1.28, 43.44], [5.01, 3.27, 43.44], [3.59, 3.27, 41.5], [2.2, 1.28, 41.5], [0.78, 1.28, 39.56], [5.01, 3.27, 39.56], [3.59, 3.27, 37.62], [2.2, 1.28, 37.62], [0.78, 1.28, 35.68], [5.01, 3.27, 35.68], [3.59, 3.27, 33.74], [2.2, 1.28, 33.74], [0.79, 1.28, 31.79], [5.01, 3.27, 31.8], [3.56, 3.27, 29.89], [2.18, 1.28, 29.82], [0.93, 1.29, 27.79], [5.19, 3.31, 28.14], [4.42, 3.28, 50.48], [1.38, 5.27, 50.46]], "relaxed_positions_A": [[4.23, 3.98, 7.12], [4.23, 0.0, 7.12], [2.95, 1.99, 8.11], [5.57, 3.98, 8.41], [0.22, 5.96, 8.31], [2.95, 5.96, 8.12], [5.57, 0.0, 8.41], [0.22, 1.99, 8.31], [1.54, 0.0, 9.58], [4.31, 0.0, 9.85], [1.54, 3.97, 9.57], [4.32, 3.97, 9.85], [0.03, 5.96, 11.16], [2.82, 0.0, 11.11], [2.8, 1.99, 11.12], [0.03, 1.98, 11.15], [2.82, 3.97, 11.11], [2.8, 5.96, 11.12], [4.22, 3.97, 12.52], [1.4, 3.97, 12.52], [4.22, 0.0, 12.52], [1.4, 0.0, 12.52], [2.81, 1.99, 13.93], [0.0, 3.97, 13.93], [0.0, 5.96, 13.93], [2.81, 5.96, 13.93], [0.0, 0.0, 13.93], [0.0, 1.99, 13.93], [1.4, 0.0, 15.33], [4.22, 0.0, 15.33], [1.4, 3.97, 15.33], [4.22, 3.97, 15.33], [0.0, 5.96, 16.74], [2.81, 0.0, 16.74], [2.81, 1.99, 16.74], [0.0, 1.99, 16.74], [2.81, 3.97, 16.74], [2.81, 5.96, 16.74], [4.22, 3.97, 18.14], [1.4, 3.97, 18.14], [4.22, 0.0, 18.14], [1.4, 0.0, 18.14], [2.81, 1.99, 19.55], [0.0, 3.97, 19.55], [0.0, 5.96, 19.55], [2.81, 5.96, 19.55], [0.0, 0.0, 19.55], [0.0, 1.99, 19.55], [1.4, 7.96, 20.97], [4.21, 7.96, 20.94], [1.4, 3.99, 20.97], [4.21, 3.99, 20.94], [0.01, 6.0, 22.36], [2.84, 7.99, 22.37], [2.82, 2.03, 22.35], [0.01, 2.03, 22.36], [2.84, 4.01, 22.37], [2.82, 6.0, 22.35], [4.25, 4.04, 23.78], [1.49, 4.06, 23.85], [4.25, 0.06, 23.78], [1.49, 8.03, 23.85], [2.87, 2.01, 25.06], [0.11, 4.12, 25.27], [5.65, 6.09, 25.02], [2.87, 5.98, 25.06], [0.11, 0.15, 25.27], [5.65, 2.12, 25.02], [4.15, 7.51, 26.68], [4.15, 3.53, 26.68], [3.54, 7.17, 49.16], [2.2, 1.21, 49.17], [0.75, 5.18, 47.27], [4.99, 7.17, 47.27], [3.57, 7.16, 45.33], [2.17, 5.18, 45.33], [0.75, 5.17, 43.39], [4.98, 7.16, 43.39], [3.56, 7.16, 41.45], [2.17, 5.17, 41.45], [0.75, 5.17, 39.51], [4.98, 7.16, 39.51], [3.56, 7.16, 37.57], [2.17, 5.17, 37.57], [0.75, 5.17, 35.63], [4.98, 7.16, 35.63], [3.56, 7.16, 33.69], [2.17, 5.17, 33.69], [0.76, 5.18, 31.73], [4.99, 7.16, 31.76], [3.54, 7.13, 29.85], [2.17, 5.15, 29.76], [0.84, 5.11, 27.74], [5.11, 7.16, 28.07], [4.39, 7.17, 50.43], [1.36, 1.21, 50.41], [3.54, 3.2, 49.16], [2.2, 5.18, 49.17], [0.75, 1.21, 47.27], [4.99, 3.19, 47.27], [3.57, 3.19, 45.33], [2.17, 1.2, 45.33], [0.75, 1.2, 43.39], [4.98, 3.19, 43.39], [3.56, 3.19, 41.45], [2.17, 1.2, 41.45], [0.75, 1.2, 39.51], [4.98, 3.19, 39.51], [3.56, 3.19, 37.57], [2.17, 1.2, 37.57], [0.75, 1.2, 35.63], [4.98, 3.19, 35.63], [3.56, 3.19, 33.69], [2.17, 1.2, 33.69], [0.76, 1.2, 31.73], [4.99, 3.19, 31.76], [3.54, 3.15, 29.85], [2.17, 1.17, 29.76], [0.84, 1.13, 27.74], [5.11, 3.18, 28.08], [4.39, 3.2, 50.43], [1.36, 5.19, 50.41]], "largest_force_eV_per_A": 0.068}, "notes_on_the_results": {"warnings": ["KNiF₃'s bare levels, and so the dipole, are those of its partly filled plane, and may be far from a real surface's. So may the line-up, where the crystals hardly bond.", "Alone, the slab of SiGe has states deep in its gap, as a face that isn't fully reconstructed does. Its bare levels, the dipole and the work may therefore be far from a real surface's, and so may the line-up where the crystals hardly bond."]}, "run_times": ["structure search with the learned potential PET-MAD and D3 (122 atoms): 258 s on 16 vCPUs (AMD EPYC).", "r²SCAN+rVV10 potentials and edges of a bulk crystal in our DFT code, 2 runs (2 to 10 atoms): 3 to 12 s each on 16 vCPUs (AMD EPYC, Intel Xeon).", "HSE06 band edges of a bulk crystal in our DFT code, 2 runs (2 to 10 atoms): 4 to 20 s each on 16 vCPUs (AMD EPYC).", "r²SCAN+rVV10 relaxation of a slab in our DFT code, 3 runs (52 to 122 atoms): 70 to 1,597 s each on 16 vCPUs (Intel Xeon).", "r²SCAN+rVV10 single point of a slab in our DFT code, 3 runs (52 to 122 atoms): 36 to 540 s each on 16 vCPUs (Intel Xeon)."]}